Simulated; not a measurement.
{"formula": "RaPbF6", "space_group": "R-3", "property": "Bader charges", "method": {"name": "r²SCAN, with Bader's analysis of the density", "program": "our DFT code", "known_error": "In our tests on over 100 crystals, our DFT code's and VASP's mean charges of an element differed by 0.01 e in the median, and by about 0.3 e at most, in perchlorates, where our DFT code's match a calculation with all the electrons."}, "notes": ["A Bader charge is not an oxidation state: in a salt it's usually smaller, and in an alloy it also counts how the atoms share the space.", "Our own script averages the atoms' charges, and gives any maximum of the density on a bond between two like atoms of a non-metal or metalloid to those atoms.", "The values leave out spin–orbit coupling.", "The remaining notes are on the crystal's structure and ground state.", "Nearly all the compounds of Ra from which the hull is built are copies of like elements' compounds, so a missing competing phase is likelier than usual.", "The gap of a halide in r²SCAN is typically 25 to 35% too narrow, by our tests."], "values": {"mean_charges_e": {"Ra": 1.81, "Pb": 2.49, "F": -0.72}, "mean_basin_volumes_Å3": {"Ra": 26.8, "Pb": 12.9, "F": 14.6}}, "structure": {"cell": {"a": 7.591, "c": 7.655}, "sites": [["Ra", "3a", 0, 0, 0], ["Pb", "3b", 0, 0, 0.5], ["F", "18f", 0.0592, 0.2355, 0.6717]], "relaxed_in": "r²SCAN", "starting_structure": "a guess, made by putting other elements into another crystal's structure, with its cell estimated from like compounds, by learned potentials and a fit to DFT's volumes"}, "ground_state": {"method": "r²SCAN", "program": "our DFT code", "energy_above_hull_meV_per_atom": 0, "magnetic_order": "none"}, "run_times": {"this_property": ["Our DFT code, r²SCAN single point with Bader charges (8 atoms, 320 k-points): 24 s on 4 vCPUs (Intel Xeon)."]}}